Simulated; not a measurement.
{"series": "Ordered monolayers: R = butyl; bare RuAl(110); 5.32 molecules per nm²", "what_changes": "the head", "about": "These values are gathered from the members' own records, and the series may have further members that aren't given here. A pair of members is compared in the methods that have both. The methods disagree on it if two put it in opposite orders, each by more than any stated margin, and it's otherwise too close to tell if one is within that margin. Signs are counted likewise. A percentage is null where the mean size is within the margin. Agreement between methods doesn't show that they're right.", "quantities": [{"quantity": "the energy of the equation, per molecule, in eV", "methods_and_checks": ["Plane-wave PAW DFT in VASP 6.6.1, at 0 K with no vibrations. rev-vdW-DF2 relaxed the structures, and r²SCAN+rVV10, optB88-vdW and BEEF-vdW are single points on those. These calculations missed our marks against measured monolayers, as their changes of work function are off by 69 to 87%, mostly too negative, and their energies are unchecked. A second, harder search of 55 random layers found a packing over 0.1 eV lower for 3 of them, by up to 0.3 eV (16%). It moved their changes of work function, which depend strongly on the packing, by about 0.14 eV (12%) on average, and by up to 1.6 eV."], "members": [{"member": "R–COOH → RCOO* + ½ H₂", "rev-vdW-DF2": -1.61, "r²SCAN+rVV10": -1.69, "optB88-vdW": -1.85, "BEEF-vdW": -1.2}, {"member": "R–C≡CH → RCC* + ½ H₂", "rev-vdW-DF2": -2.36, "r²SCAN+rVV10": -2.53, "optB88-vdW": -2.33, "BEEF-vdW": -1.85}, {"member": "R–NH₂ → RNH₂*", "rev-vdW-DF2": -1.16, "r²SCAN+rVV10": -1.24, "optB88-vdW": -1.27, "BEEF-vdW": -0.79}, {"member": "R–SH → RS* + ½ H₂", "rev-vdW-DF2": -2.26, "r²SCAN+rVV10": -2.36, "optB88-vdW": -2.32, "BEEF-vdW": -1.8}], "agreement": {"margin": 0.1, "all methods": {"on_each_member's_sign": {"agree": 4, "disagree": 0}, "on_each_pair's_order": {"agree": 5, "disagree": 0, "too_close_to_tell": 1}}, "r²SCAN+rVV10 against rev-vdW-DF2": {"on_each_member's_sign": {"agree": 4, "disagree": 0}, "on_each_pair's_order": {"agree": 5, "disagree": 0, "too_close_to_tell": 1}, "mean_difference": -0.107, "mean_absolute_difference_as_percent_of_the_mean_size": 5.8, "mean_absolute_difference_in_changes_between_members_as_percent_of_their_mean_size": 6.8}, "optB88-vdW against rev-vdW-DF2": {"on_each_member's_sign": {"agree": 4, "disagree": 0}, "on_each_pair's_order": {"agree": 5, "disagree": 0, "too_close_to_tell": 1}, "mean_difference": -0.095, "mean_absolute_difference_as_percent_of_the_mean_size": 6.0, "mean_absolute_difference_in_changes_between_members_as_percent_of_their_mean_size": 20.2}, "BEEF-vdW against rev-vdW-DF2": {"on_each_member's_sign": {"agree": 4, "disagree": 0}, "on_each_pair's_order": {"agree": 5, "disagree": 0, "too_close_to_tell": 1}, "mean_difference": 0.437, "mean_absolute_difference_as_percent_of_the_mean_size": 23.7, "mean_absolute_difference_in_changes_between_members_as_percent_of_their_mean_size": 11.1}}}, {"quantity": "the change of work function, in eV", "methods_and_checks": ["Plane-wave PAW DFT in VASP 6.6.1, at 0 K with no vibrations. rev-vdW-DF2 relaxed the structures, and r²SCAN+rVV10, optB88-vdW and BEEF-vdW are single points on those. These calculations missed our marks against measured monolayers, as their changes of work function are off by 69 to 87%, mostly too negative, and their energies are unchecked. A second, harder search of 55 random layers found a packing over 0.1 eV lower for 3 of them, by up to 0.3 eV (16%). It moved their changes of work function, which depend strongly on the packing, by about 0.14 eV (12%) on average, and by up to 1.6 eV."], "members": [{"member": "R–COOH → RCOO* + ½ H₂", "rev-vdW-DF2": -1.43, "r²SCAN+rVV10": -1.44, "optB88-vdW": -1.37, "BEEF-vdW": -1.28}, {"member": "R–C≡CH → RCC* + ½ H₂", "rev-vdW-DF2": -1.31, "r²SCAN+rVV10": -1.36, "optB88-vdW": -1.26, "BEEF-vdW": -1.19}, {"member": "R–NH₂ → RNH₂*", "rev-vdW-DF2": -3.13, "r²SCAN+rVV10": -3.22, "optB88-vdW": -3.12, "BEEF-vdW": -3.02}, {"member": "R–SH → RS* + ½ H₂", "rev-vdW-DF2": -1.42, "r²SCAN+rVV10": -1.42, "optB88-vdW": -1.37, "BEEF-vdW": -1.28}], "agreement": {"margin": 0.3, "all methods": {"on_each_member's_sign": {"agree": 4, "disagree": 0}, "on_each_pair's_order": {"agree": 3, "disagree": 0, "too_close_to_tell": 3}}, "r²SCAN+rVV10 against rev-vdW-DF2": {"on_each_member's_sign": {"agree": 4, "disagree": 0}, "on_each_pair's_order": {"agree": 3, "disagree": 0, "too_close_to_tell": 3}, "mean_difference": -0.0375, "mean_absolute_difference_as_percent_of_the_mean_size": 2.1, "mean_absolute_difference_in_changes_between_members_as_percent_of_their_mean_size": 5.7}, "optB88-vdW against rev-vdW-DF2": {"on_each_member's_sign": {"agree": 4, "disagree": 0}, "on_each_pair's_order": {"agree": 3, "disagree": 0, "too_close_to_tell": 3}, "mean_difference": 0.0425, "mean_absolute_difference_as_percent_of_the_mean_size": 2.3, "mean_absolute_difference_in_changes_between_members_as_percent_of_their_mean_size": 2.7}, "BEEF-vdW against rev-vdW-DF2": {"on_each_member's_sign": {"agree": 4, "disagree": 0}, "on_each_pair's_order": {"agree": 3, "disagree": 0, "too_close_to_tell": 3}, "mean_difference": 0.13, "mean_absolute_difference_as_percent_of_the_mean_size": 7.1, "mean_absolute_difference_in_changes_between_members_as_percent_of_their_mean_size": 2.6}}}]}